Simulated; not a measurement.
{"material": "P4₂/mnm MgF₂(110) on F-43m NbFeSb(110)", "family": "junctions of semiconductors and insulators", "design": {"substrate": "NbFeSb", "film": "MgF2", "fit": 1}, "method": "One abrupt interface between two stoichiometric slabs in vacuum, at 0 K, with the film strained to the substrate. Indices are on the axes of each space group's standard setting. Each crystal was relaxed beforehand in r²SCAN+rVV10 in VASP. The learned potential PET-MAD ranked its faces and endings, and with D3 chose the arrangement, and but for magnetic metals and some other magnets set the film's thinning and inner displacements and each slab's far face, which DFT holds as they are. r²SCAN+rVV10 in our DFT code (PAW, 480 eV, dipole correction) relaxed up to 6 Å on each side of the interface, and the same atoms of each slab alone, for up to three pairs of endings. The values are those of the pair with the highest work of separation less the cost of its two cuts, which is the potential's less what the bare slabs gain in DFT. Band edges are those of the unstrained bulk crystals in HSE06, plus any spin–orbit shift from r²SCAN in VASP, lined up by the atoms' potentials in each slab's middle, and followed to the interface along any field there.", "check_against_measurements": {"summary": "The valence offsets were compared with published measurements on 103 pairs, whatever face was measured, and the conduction offsets on 40, many of them derived from measured gaps. They were 0.91 and 0.93 eV off (root mean square). Half of the valence offsets were within 0.38 eV, but 19 missed by over 1 eV, and the worst by 3.9 eV. Sorted afterwards, those with a face that is said to be made neutral by a partly filled plane, or with a warning of a field, did no better than predicting no change, and those with a gap of over 6 eV were about 1.2 eV off. The work and the dipole are unchecked. About a fifth of the library was added after this comparison: most of its magnets, ordered alloys and semimetals, every crystal of over 24 atoms, and those with Pr, Nd or a noble gas.", "properties": {"valence offset": {"bar": "missed, with a mean error in a change of 0.92 eV, against a bar of 0.35 and 1.76 for predicting no change", "least_change_taken_as_resolved": "0.95 eV"}, "conduction offset": {"bar": "missed, with a mean error in a change of 0.70 eV, against a bar of 0.35 and 1.42 for predicting no change", "least_change_taken_as_resolved": "0.95 eV"}}}, "known_limit": "Our DFT code often warns that a k-mesh, which is shifted off Γ, lacks the crystal's symmetry. For 107 bulk crystals with that warning, the HSE06 gaps were within 0.1 eV of VASP's. Its effect on the slabs is untested.", "warnings": ["Nothing tests how far the two crystals would react in time, or whether this interface could be grown. Other faces, endings or oxygen contents can give very different values."], "caution": "Some of these results are doubtful; see the notes after them.", "substrate": {"formula": "NbFeSb", "space_group": "F-43m", "lattice_lengths_A": [5.91, 5.91, 5.91], "face": "(110)", "cells_in_the_ending": 1, "outer_planes_before_relaxing": "NbFeSb, NbFeSb at 2.1 Å", "on_the_relaxed_bare_face": "each element's outermost atom lies at a depth of 0.0 Å for Sb, 0.3 Å for Nb and 0.3 Å for Fe", "hse06_gap_eV": 1.26, "r2scan_rvv10_gap_without_spin_orbit_coupling_eV": 0.75, "spin_orbit_coupling_included": true, "bare_ionisation_energy_eV": 4.69, "bare_electron_affinity_eV": 3.44}, "film": {"formula": "MgF2", "space_group": "P4_2/mnm", "lattice_lengths_A": [4.586, 4.586, 3.027], "face": "(110)", "cells_in_the_ending": 1, "outer_planes_before_relaxing": "F, Mg₂F₂ at 1.3 Å, F at 2.6 Å", "on_the_relaxed_bare_face": "each element's outermost atom lies at a depth of 0.0 Å for F and 1.2 Å for Mg", "note": "The lattice lengths are the unstrained crystal's, and the bare levels the strained film's.", "hse06_gap_eV": 9.63, "r2scan_rvv10_gap_without_spin_orbit_coupling_eV": 8.14, "spin_orbit_coupling_included": false, "bare_ionisation_energy_eV": 11.61, "bare_electron_affinity_eV": 1.97}, "fit": "4 cells of MgF₂(110) on 3 of NbFeSb(110), with [001] along [001], in 74.1 Å² and 243 atoms; the film is strained by −2.4% and −3.4% in the plane and +1.1% along its normal", "values": {"valence_offset_eV": -6.29, "conduction_offset_eV": 2.09, "work_of_separation_J_per_m2": 0.53, "shortest_distance_across_A": 2.28, "interface_dipole_eV": 0.62, "alignment": "straddling (type I), with the lower conduction edge in NbFeSb and the higher valence edge in NbFeSb"}, "standard_errors": {}, "definitions": {"valence_offset_eV": "The film's valence edge less the substrate's.", "conduction_offset_eV": "The film's conduction edge less the substrate's.", "work_of_separation_J_per_m2": "The energy to part the interface into two relaxed slabs, with the film still strained.", "shortest_distance_across_A": "The shortest distance between an atom of the substrate and one of the film.", "interface_dipole_eV": "How far joining raises the film's levels against the substrate's, from where a common vacuum level puts them."}, "search": ["the learned potential PET-MAD, with D3's dispersion, relaxed 32 placings, and has a work of separation of 0.56 J/m² for this one", "NbFeSb ends, before relaxing and in one cell of its face, in NbFeSb, NbFeSb at 2.1 Å", "MgF₂ ends, before relaxing and in one cell of its face, in F, Mg₂F₂ at 1.3 Å, F at 2.6 Å"], "other_endings": [], "bonding": "shortest distance across 2.28 Å (F–Nb, the film's atom first); contacts within 1.17 times their covalent radii and 0.7 Å of both atoms' shortest: F–Nb 2.7 per nm² at 2.28 Å", "structure": {"cell_A": [[0.0, 5.91, 0.0], [-12.538, 0.0, 0.0], [0.0, 0.0, 56.0]], "symbols": "Nb Fe Sb Nb Fe Sb Nb Fe Sb Nb Fe Sb Nb Fe Sb Nb Fe Sb Nb Fe Sb Nb Fe Sb Nb Fe Sb Nb Fe Sb Nb Fe Sb Nb Fe Sb Nb Fe Sb Nb Fe Sb Nb Fe Sb Nb Fe Sb Nb Fe Sb Nb Fe Sb Nb Fe Sb Nb Fe Sb Nb Fe Sb Nb Fe Sb Nb Fe Sb Nb Fe Sb Nb Fe Sb Nb Fe Sb Nb Fe Sb Nb Fe Sb Nb Fe Sb Nb Fe Sb Nb Fe Sb Nb Fe Sb Nb Fe Sb F Mg Mg F F F F Mg Mg F F F F Mg Mg F F F F Mg Mg F F F F Mg Mg F F F F Mg Mg F F F F Mg Mg F F F F Mg Mg F F F F Mg Mg F F F F Mg Mg F F F F Mg Mg F F F F Mg Mg F F F F Mg Mg F F F F Mg Mg F F F F Mg Mg F F F F Mg Mg F F F F Mg Mg F F F F Mg Mg F F F F Mg Mg F F F F Mg Mg F F F F Mg Mg F F F F Mg Mg F F F F Mg Mg F F F F Mg Mg F F F", "substrate_atoms": 99, "positions_from_the_learned_potential_A": [[-8.36, 0.05, 7.1], [-6.27, 1.48, 7.16], [-8.36, 3.04, 6.81], [-6.27, 2.96, 9.0], [-8.36, 4.49, 9.07], [-6.27, 0.0, 9.14], [-8.36, 0.02, 11.19], [-6.27, 1.49, 11.2], [-8.36, 2.97, 11.14], [-6.27, 2.96, 13.26], [-8.36, 4.43, 13.26], [-6.27, 5.91, 13.26], [-8.36, 0.0, 15.35], [-6.27, 1.48, 15.35], [-8.36, 2.96, 15.35], [-6.27, 2.96, 17.44], [-8.36, 4.43, 17.44], [-6.27, 0.0, 17.44], [-8.36, 0.0, 19.53], [-6.27, 1.48, 19.53], [-8.36, 2.96, 19.53], [-6.27, 2.96, 21.62], [-8.36, 4.43, 21.62], [-6.27, 0.0, 21.62], [-8.36, 0.01, 23.69], [-6.27, 1.48, 23.69], [-8.34, 2.96, 23.72], [-6.26, 2.97, 25.88], [-8.38, 4.45, 25.78], [-6.34, 0.01, 25.78], [-8.4, 0.08, 27.93], [-6.27, 1.54, 27.73], [-8.49, 3.02, 27.94], [-4.18, 0.05, 7.1], [-2.09, 1.48, 7.16], [-4.18, 3.04, 6.81], [-2.09, 2.96, 9.0], [-4.18, 4.49, 9.07], [-2.09, 0.0, 9.14], [-4.18, 0.02, 11.19], [-2.09, 1.49, 11.2], [-4.18, 2.97, 11.14], [-2.09, 2.96, 13.26], [-4.18, 4.43, 13.26], [-2.09, 5.91, 13.26], [-4.18, 0.0, 15.35], [-2.09, 1.48, 15.35], [-4.18, 2.96, 15.35], [-2.09, 2.96, 17.44], [-4.18, 4.43, 17.44], [-2.09, 0.0, 17.44], [-4.18, 0.0, 19.53], [-2.09, 1.48, 19.53], [-4.18, 2.96, 19.53], [-2.09, 2.96, 21.62], [-4.18, 4.43, 21.62], [-2.09, 0.0, 21.62], [-4.18, 0.03, 23.71], [-2.09, 1.48, 23.68], [-4.18, 2.98, 23.74], [-2.09, 2.97, 25.87], [-4.18, 4.54, 25.81], [-2.02, 0.01, 25.78], [-4.18, 0.15, 27.68], [-2.08, 1.53, 27.73], [-4.18, 3.15, 28.12], [-0.0, 0.05, 7.1], [-10.45, 1.48, 7.16], [-0.0, 3.04, 6.81], [-10.45, 2.96, 9.0], [-12.54, 4.49, 9.07], [-10.45, 0.0, 9.14], [-12.54, 0.02, 11.19], [-10.45, 1.49, 11.2], [-0.0, 2.97, 11.14], [-10.45, 2.96, 13.26], [0.0, 4.43, 13.26], [-10.45, 5.91, 13.26], [-12.54, 0.0, 15.35], [-10.45, 1.48, 15.35], [0.0, 2.96, 15.35], [-10.45, 2.96, 17.44], [-12.54, 4.43, 17.44], [-10.45, 0.0, 17.44], [0.0, 0.0, 19.53], [-10.45, 1.48, 19.53], [-12.54, 2.96, 19.53], [-10.45, 2.96, 21.62], [0.0, 4.43, 21.62], [-10.45, 0.0, 21.62], [-12.53, 0.01, 23.69], [-10.45, 1.48, 23.67], [-0.02, 2.96, 23.72], [-10.45, 2.94, 25.76], [-12.52, 4.45, 25.78], [-10.45, 5.87, 25.77], [-12.5, 0.08, 27.93], [-10.44, 1.32, 27.81], [-12.4, 3.02, 27.94], [-10.44, 2.93, 49.19], [-7.32, 2.93, 47.71], [-10.45, 4.41, 48.02], [-8.52, 4.4, 47.94], [-6.12, 4.4, 47.96], [-10.46, 2.93, 46.59], [-7.31, 2.93, 45.81], [-10.45, 2.93, 44.6], [-7.32, 4.41, 44.5], [-5.43, 4.4, 44.56], [-9.21, 4.4, 44.56], [-7.32, 2.93, 43.23], [-10.45, 2.93, 42.56], [-7.32, 2.93, 41.26], [-10.45, 4.41, 41.26], [-8.56, 4.41, 41.26], [-6.08, 4.4, 41.26], [-10.45, 2.93, 39.96], [-7.32, 2.93, 39.29], [-10.45, 2.93, 37.98], [-7.32, 4.41, 37.98], [-5.42, 4.41, 37.98], [-9.21, 4.4, 37.98], [-7.32, 2.93, 36.68], [-10.45, 2.93, 36.01], [-7.33, 2.93, 34.72], [-10.45, 4.42, 34.73], [-8.56, 4.41, 34.67], [-6.07, 4.4, 34.67], [-10.46, 2.94, 33.41], [-7.32, 2.93, 32.74], [-10.45, 2.94, 31.51], [-7.32, 4.39, 31.38], [-5.4, 4.44, 31.32], [-9.23, 4.4, 31.3], [-7.12, 2.92, 30.24], [-4.17, 2.93, 49.19], [-1.05, 2.93, 47.71], [-4.18, 4.41, 48.02], [-2.25, 4.4, 47.94], [-12.39, 4.4, 47.96], [-4.19, 2.93, 46.59], [-1.04, 2.93, 45.81], [-4.18, 2.93, 44.6], [-1.05, 4.41, 44.5], [-11.7, 4.4, 44.56], [-2.94, 4.4, 44.56], [-1.05, 2.93, 43.23], [-4.18, 2.93, 42.56], [-1.05, 2.93, 41.26], [-4.18, 4.41, 41.26], [-2.29, 4.41, 41.26], [-12.34, 4.4, 41.26], [-4.18, 2.93, 39.96], [-1.05, 2.93, 39.29], [-4.18, 2.93, 37.98], [-1.05, 4.41, 37.98], [-11.69, 4.41, 37.98], [-2.94, 4.4, 37.98], [-1.05, 2.93, 36.68], [-4.18, 2.93, 36.01], [-1.04, 2.93, 34.72], [-4.18, 4.39, 34.74], [-2.3, 4.4, 34.67], [-12.34, 4.41, 34.67], [-4.19, 2.92, 33.35], [-1.03, 2.93, 32.74], [-4.18, 2.91, 31.38], [-1.04, 4.39, 31.38], [-11.66, 4.4, 31.28], [-2.96, 4.44, 31.34], [-1.25, 2.92, 30.24], [-10.44, 5.89, 49.19], [-7.32, 5.88, 47.71], [-10.45, 1.45, 48.02], [-8.52, 1.45, 47.94], [-6.12, 1.45, 47.96], [-10.46, 5.88, 46.59], [-7.31, 5.88, 45.81], [-10.45, 5.88, 44.6], [-7.32, 1.45, 44.5], [-5.43, 1.45, 44.56], [-9.21, 1.45, 44.56], [-7.32, 5.88, 43.23], [-10.45, 5.88, 42.56], [-7.32, 5.88, 41.26], [-10.45, 1.45, 41.26], [-8.56, 1.45, 41.26], [-6.08, 1.45, 41.26], [-10.45, 5.88, 39.96], [-7.32, 5.88, 39.29], [-10.45, 5.88, 37.98], [-7.32, 1.45, 37.98], [-5.42, 1.45, 37.98], [-9.21, 1.45, 37.98], [-7.32, 5.88, 36.68], [-10.45, 5.88, 36.01], [-7.31, 5.88, 34.71], [-10.45, 1.44, 34.72], [-8.56, 1.44, 34.66], [-6.07, 1.45, 34.67], [-10.45, 5.88, 33.34], [-7.3, 5.88, 32.67], [-10.45, 5.91, 31.34], [-7.31, 1.45, 31.39], [-5.39, 1.38, 31.28], [-9.22, 1.48, 31.36], [-7.53, 5.88, 30.0], [-4.17, 5.89, 49.19], [-1.05, 5.88, 47.71], [-4.18, 1.45, 48.02], [-2.25, 1.45, 47.94], [-12.39, 1.45, 47.96], [-4.19, 5.88, 46.59], [-1.04, 5.88, 45.81], [-4.18, 5.88, 44.6], [-1.05, 1.45, 44.5], [-11.7, 1.45, 44.56], [-2.94, 1.45, 44.56], [-1.05, 5.88, 43.23], [-4.18, 5.88, 42.56], [-1.05, 5.88, 41.26], [-4.18, 1.45, 41.26], [-2.29, 1.45, 41.26], [-12.34, 1.45, 41.26], [-4.18, 5.88, 39.96], [-1.05, 5.88, 39.29], [-4.18, 5.88, 37.98], [-1.05, 1.45, 37.98], [-11.69, 1.45, 37.98], [-2.94, 1.45, 37.98], [-1.05, 5.88, 36.68], [-4.18, 5.88, 36.01], [-1.05, 5.88, 34.71], [-4.18, 1.46, 34.75], [-2.29, 1.45, 34.67], [-12.34, 1.44, 34.67], [-4.19, 5.88, 33.46], [-1.05, 5.87, 32.66], [-4.18, 5.86, 31.59], [-1.05, 1.45, 31.39], [-11.68, 1.48, 31.34], [-2.97, 1.38, 31.3], [-0.83, 5.88, 30.0]], "relaxed_positions_A": [[-8.36, 0.05, 7.1], [-6.27, 1.48, 7.16], [-8.36, 3.04, 6.81], [-6.27, 2.96, 9.0], [-8.36, 4.49, 9.07], [-6.27, 0.0, 9.14], [-8.36, 0.02, 11.19], [-6.27, 1.49, 11.2], [-8.36, 2.97, 11.14], [-6.27, 2.96, 13.26], [-8.36, 4.43, 13.26], [-6.27, 5.91, 13.26], [-8.36, 0.0, 15.35], [-6.27, 1.48, 15.35], [-8.36, 2.96, 15.35], [-6.27, 2.96, 17.44], [-8.36, 4.43, 17.44], [-6.27, 0.0, 17.44], [-8.36, 0.0, 19.53], [-6.27, 1.48, 19.53], [-8.36, 2.96, 19.53], [-6.27, 2.96, 21.62], [-8.36, 4.43, 21.62], [-6.27, 0.0, 21.62], [-8.37, 0.0, 23.69], [-6.27, 1.47, 23.7], [-8.34, 2.96, 23.71], [-6.26, 2.92, 25.87], [-8.39, 4.44, 25.81], [-6.32, -0.03, 25.75], [-8.37, -0.01, 27.91], [-6.27, 1.49, 27.72], [-8.46, 2.95, 27.89], [-4.18, 0.05, 7.1], [-2.09, 1.48, 7.16], [-4.18, 3.04, 6.81], [-2.09, 2.96, 9.0], [-4.18, 4.49, 9.07], [-2.09, 0.0, 9.14], [-4.18, 0.02, 11.19], [-2.09, 1.49, 11.2], [-4.18, 2.97, 11.14], [-2.09, 2.96, 13.26], [-4.18, 4.43, 13.26], [-2.09, 5.91, 13.26], [-4.18, 0.0, 15.35], [-2.09, 1.48, 15.35], [-4.18, 2.96, 15.35], [-2.09, 2.96, 17.44], [-4.18, 4.43, 17.44], [-2.09, 0.0, 17.44], [-4.18, 0.0, 19.53], [-2.09, 1.48, 19.53], [-4.18, 2.96, 19.53], [-2.09, 2.96, 21.62], [-4.18, 4.43, 21.62], [-2.09, 0.0, 21.62], [-4.18, 0.02, 23.7], [-2.09, 1.47, 23.7], [-4.18, 2.97, 23.73], [-2.1, 2.92, 25.87], [-4.18, 4.51, 25.84], [-2.04, -0.03, 25.75], [-4.18, 0.1, 27.7], [-2.08, 1.49, 27.72], [-4.18, 3.1, 28.07], [-0.0, 0.05, 7.1], [-10.45, 1.48, 7.16], [-0.0, 3.04, 6.81], [-10.45, 2.96, 9.0], [-12.54, 4.49, 9.07], [-10.45, 0.0, 9.14], [-12.54, 0.02, 11.19], [-10.45, 1.49, 11.2], [-0.0, 2.97, 11.14], [-10.45, 2.96, 13.26], [0.0, 4.43, 13.26], [-10.45, 5.91, 13.26], [-12.54, 0.0, 15.35], [-10.45, 1.48, 15.35], [0.0, 2.96, 15.35], [-10.45, 2.96, 17.44], [-12.54, 4.43, 17.44], [-10.45, 0.0, 17.44], [0.0, 0.0, 19.53], [-10.45, 1.48, 19.53], [-12.54, 2.96, 19.53], [-10.45, 2.96, 21.62], [0.0, 4.43, 21.62], [-10.45, 0.0, 21.62], [-12.53, 0.0, 23.69], [-10.45, 1.48, 23.71], [-0.02, 2.96, 23.71], [-10.45, 2.95, 25.76], [-12.51, 4.44, 25.81], [-10.45, 5.89, 25.79], [-12.53, -0.01, 27.91], [-10.45, 1.31, 27.9], [-12.44, 2.95, 27.89], [-10.44, 2.92, 49.2], [-7.31, 2.91, 47.72], [-10.45, 4.39, 48.03], [-8.51, 4.39, 47.95], [-6.12, 4.39, 47.98], [-10.45, 2.91, 46.6], [-7.31, 2.91, 45.82], [-10.45, 2.91, 44.61], [-7.31, 4.39, 44.51], [-5.42, 4.39, 44.57], [-9.2, 4.39, 44.57], [-7.31, 2.91, 43.24], [-10.45, 2.91, 42.57], [-7.31, 2.91, 41.27], [-10.45, 4.39, 41.27], [-8.56, 4.39, 41.27], [-6.07, 4.39, 41.27], [-10.45, 2.91, 39.97], [-7.32, 2.91, 39.3], [-10.45, 2.91, 37.99], [-7.31, 4.39, 37.99], [-5.42, 4.39, 37.99], [-9.21, 4.39, 37.99], [-7.31, 2.91, 36.69], [-10.45, 2.91, 36.02], [-7.33, 2.91, 34.71], [-10.45, 4.42, 34.68], [-8.56, 4.4, 34.71], [-6.07, 4.38, 34.7], [-10.45, 2.93, 33.42], [-7.35, 2.91, 32.74], [-10.45, 2.94, 31.52], [-7.33, 4.37, 31.35], [-5.4, 4.42, 31.39], [-9.24, 4.4, 31.24], [-7.08, 2.88, 30.23], [-4.17, 2.92, 49.2], [-1.05, 2.91, 47.72], [-4.18, 4.39, 48.03], [-2.24, 4.39, 47.95], [-12.39, 4.39, 47.98], [-4.19, 2.91, 46.6], [-1.04, 2.91, 45.82], [-4.18, 2.91, 44.61], [-1.04, 4.39, 44.51], [-11.69, 4.39, 44.57], [-2.93, 4.39, 44.57], [-1.05, 2.91, 43.24], [-4.18, 2.91, 42.57], [-1.05, 2.91, 41.27], [-4.18, 4.39, 41.27], [-2.29, 4.39, 41.27], [-12.34, 4.39, 41.27], [-4.18, 2.91, 39.97], [-1.05, 2.91, 39.3], [-4.18, 2.91, 37.99], [-1.05, 4.39, 37.99], [-11.69, 4.39, 37.99], [-2.94, 4.39, 37.99], [-1.05, 2.91, 36.69], [-4.18, 2.91, 36.02], [-1.03, 2.91, 34.71], [-4.18, 4.37, 34.73], [-2.29, 4.38, 34.7], [-12.34, 4.4, 34.71], [-4.18, 2.9, 33.36], [-1.01, 2.91, 32.74], [-4.18, 2.9, 31.35], [-1.03, 4.37, 31.35], [-11.66, 4.4, 31.24], [-2.96, 4.42, 31.4], [-1.28, 2.88, 30.23], [-10.44, 5.87, 49.2], [-7.31, 5.87, 47.72], [-10.45, 1.44, 48.03], [-8.51, 1.44, 47.95], [-6.12, 1.44, 47.98], [-10.45, 5.87, 46.6], [-7.31, 5.87, 45.82], [-10.45, 5.87, 44.61], [-7.31, 1.44, 44.51], [-5.42, 1.44, 44.57], [-9.2, 1.44, 44.57], [-7.31, 5.87, 43.24], [-10.45, 5.87, 42.57], [-7.31, 5.87, 41.27], [-10.45, 1.44, 41.27], [-8.56, 1.44, 41.27], [-6.07, 1.43, 41.27], [-10.45, 5.87, 39.97], [-7.32, 5.87, 39.3], [-10.45, 5.87, 37.99], [-7.31, 1.44, 37.99], [-5.42, 1.44, 37.99], [-9.21, 1.43, 37.99], [-7.31, 5.87, 36.69], [-10.45, 5.87, 36.02], [-7.32, 5.86, 34.69], [-10.45, 1.41, 34.67], [-8.56, 1.43, 34.7], [-6.07, 1.44, 34.69], [-10.45, 5.86, 33.35], [-7.3, 5.85, 32.68], [-10.45, 5.92, 30.84], [-7.32, 1.42, 31.39], [-5.39, 1.37, 31.34], [-9.23, 1.47, 31.32], [-7.43, 5.86, 29.99], [-4.17, 5.87, 49.2], [-1.05, 5.87, 47.72], [-4.18, 1.44, 48.03], [-2.24, 1.44, 47.95], [-12.39, 1.44, 47.98], [-4.19, 5.87, 46.6], [-1.04, 5.87, 45.82], [-4.18, 5.87, 44.61], [-1.04, 1.44, 44.51], [-11.69, 1.44, 44.57], [-2.93, 1.44, 44.57], [-1.05, 5.87, 43.24], [-4.18, 5.87, 42.57], [-1.05, 5.87, 41.27], [-4.18, 1.44, 41.27], [-2.29, 1.44, 41.27], [-12.34, 1.43, 41.27], [-4.18, 5.87, 39.97], [-1.05, 5.87, 39.3], [-4.18, 5.87, 37.99], [-1.05, 1.44, 37.99], [-11.69, 1.44, 37.99], [-2.94, 1.43, 37.99], [-1.05, 5.87, 36.69], [-4.18, 5.87, 36.02], [-1.04, 5.86, 34.69], [-4.18, 1.45, 34.74], [-2.29, 1.44, 34.69], [-12.34, 1.43, 34.7], [-4.18, 5.87, 33.48], [-1.06, 5.85, 32.68], [-4.18, 5.85, 31.61], [-1.04, 1.42, 31.39], [-11.67, 1.47, 31.32], [-2.97, 1.37, 31.35], [-0.93, 5.86, 29.99]], "largest_force_eV_per_A": 0.071}, "notes_on_the_results": {"warnings": ["Alone, the slab of NbFeSb has states deep in its gap, as a face that isn't fully reconstructed does. Its bare levels, the dipole and the work may therefore be far from a real surface's, and so may the line-up where the crystals hardly bond.", "In the slab of MgF₂, the elements' potentials have shifted from the bulk's by amounts that differ by 0.26 eV, and their mean places its edges.", "The joined cell has next to no gap in r²SCAN, so the offsets depend on how the states there are filled."]}, "run_times": ["structure search with the learned potential PET-MAD and D3 (243 atoms): 366 s on 16 vCPUs (AMD EPYC).", "r²SCAN+rVV10 potentials and edges of a bulk crystal in our DFT code, 2 runs (3 to 6 atoms): 3 s each on 16 vCPUs (AMD EPYC).", "HSE06 band edges of a bulk crystal in our DFT code, 2 runs (3 to 6 atoms): 5 to 11 s each on 16 vCPUs (AMD EPYC, Intel Xeon).", "r²SCAN+rVV10 relaxation of a slab in our DFT code, 3 runs (99 to 243 atoms): 209 to 3,034 s each on 16 vCPUs (AMD EPYC, Intel Xeon).", "r²SCAN+rVV10 single point of a slab in our DFT code, 3 runs (99 to 243 atoms): 75 to 527 s each on 16 vCPUs (AMD EPYC, Intel Xeon)."]}